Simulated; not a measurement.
{"reaction": "Pt(CH3)2(cod) + PH3 → Pt(CH3)(PH2)(cod) + CH4", "what": "Protolysis in the gas: the PH2 of PH3 takes the place of CH3 on Pt, and that leaves with its H.", "abbreviations": {"cod": "1,5-cyclooctadiene, C8H12"}, "about": "One reaction of two uncharged molecules in the gas. The first is a precursor for atomic layer or chemical vapour deposition, a fragment of one or the product of its earlier exchanges, and the other a co-reactant, etchant, by-product or radical that it may meet. Such reactions run where doses overlap, and are only analogues of those on a surface. The reaction was listed by rule, so the same pair may react faster in another way, and its molecules may never have been made. Each is taken as a monomer, though some, such as BH3 and many of Al's, dimerise. Formulas show which atoms are joined, and no multiple bonds.", "method": {"program": "PySCF 2.15.1, in Gaussian basis sets with density fitting. Elements beyond Kr have scalar-relativistic core potentials, and lighter ones no relativity.", "search": "The learned potential OrbMol-v2 searched each molecule's shapes, conformers and spins. It sought the path from random guesses with the bonds half made, and by drawing the free molecules together, and followed each saddle down on both sides. Isomers of one complex are taken to interconvert freely.", "structures": "The lowest few forms of each molecule and the lowest path's saddles were relaxed in ωB97X-D3(BJ), in def2-TZVP with def2-SVP on C and H. So were that path's intermediates, and the reactants' complex and the deepest one where the potential binds them by over 34 kJ/mol, in one whole spin. That functional also gave the harmonic vibrations (by finite differences), the dipoles, the Mayer bond orders and the Hirshfeld charges, whose free atoms are spherical, spin-restricted Hartree–Fock ones.", "energies": "Single points on those structures in def2-TZVPD, with no counterpoise correction. ωB97M-V is the main method, and each molecule has the spin that is lowest in it. Open shells are unrestricted, and so is a singlet saddle, pair's complex or molecule with a partly filled d shell, where ωB97X-D3(BJ) finds that lower. Those states were tested for stability only in that functional, from which the others start. The d⁰ molecules of Cr, Ru and Os were tested too, unless a doubt says otherwise, but are taken as open shells only where all four functionals prefer that by 8 kJ/mol or more, since exact exchange favours it. Other singlet molecules are restricted and untested. r²SCAN has no exact exchange, and usually puts barriers too low. Spin–orbit coupling is left out, but for the levels of free O, OH and halogen atoms, which are from separate first-order PBE0 runs in our DFT code.", "thermal_terms": "Ideal gases at 1 bar, of rigid rotors with unscaled harmonic vibrations, each in one conformer. The entropy of modes under about 100 cm⁻¹ is damped by Grimme's formula. All the methods share these terms.", "rates": "Transition-state theory from the free reactants over each saddle, with Eckart's tunnelling. That is in series with their meeting, as hard spheres 5 Å across, and with the products' parting, by detailed balance with such a meeting (or for a single product, with its falling apart at kT/h). They're forward rates, in the limit of high pressure, with any complex in a steady state. An error of 10 kJ/mol changes one eightfold at 300 °C. The shared entropies' error can be tenfold too, and isn't in the spread."}, "known_errors": ["Against measurements on small molecules, ωB97M-V missed three of our five marks. Its reaction enthalpies are off by 7 kJ/mol on average (8%) in 27 cases with no transition metal, which passed, and by 20 (24%) in 14 with one, which missed. Its 16 rates of abstraction are off threefold on average, which passed. Its 12 other rates are off twentyfold, and their changes between like cases by 106%, which missed. The worst are its only two of transition metals: Ti(NMe2)4 with NH3 is ten million times too slow, for no known reason, and Fe(CO)4 with H2, which changes spin, 20,000 times too fast. Its 20 activation energies are off by 7 kJ/mol (42%), which missed. In that order CCSD(T), which lacks that Ti case, is off by 6%, 16%, elevenfold, eightfold and 21%. Four more cases have no calculated rate. Nearly all the rates are of silanes and germanes, and none is of Mo, W, Ru, Rh or Ir, nor of an exchange between centres, a silylation, an addition to an oxo or a transfer of O.", "In 47 random cases with a rate, most of them small, a separate search from other random starts gave one over ten times higher in 1 (2%), by 300,000 times, and over ten times lower in 2.", "DFT refines only the potential's lowest saddle for a stage, unless that fails. "], "molecules": {"Pt(CH3)2(cod)": {"spin": "singlet", "reacting_bonds": ["Pt–C 2.06 Å, order 0.93"], "charges_e": ["Pt +0.36"], "dipole_D": 3.82, "symmetry_number": 2}, "PH3": {"spin": "singlet", "reacting_bonds": ["H–P 1.42 Å, order 0.98"], "dipole_D": 0.72, "symmetry_number": 3}, "Pt(CH3)(PH2)(cod)": {"spin": "singlet", "reacting_bonds": ["Pt–P 2.31 Å, order 0.99"], "charges_e": ["Pt +0.31"], "dipole_D": 5.39, "symmetry_number": 1}, "CH4": {"spin": "singlet", "reacting_bonds": ["H–C 1.10 Å, order 1.00"], "dipole_D": 0.0, "symmetry_number": 12}}, "reaction_enthalpy_at_298_K_kJ_mol": {"ωB97M-V": -86.4, "PW6B95-D3(BJ)": -92.9, "PBE0-D3(BJ)": -93.2, "r²SCAN-D4": -91.0, "range": "6.8 kJ/mol, 7% of their mean size", "signs": "agree"}, "of_which_zero_point_kJ_mol": 6.4, "reaction_entropy_at_298_K_J_mol_K": -8.1, "ωB97M-V_reaction_free_energy_at_1_bar_kJ_mol": {"100 °C": -83.3, "200 °C": -82.3, "300 °C": -81.3, "400 °C": -80.2}, "paths": [{"whole_spin": "singlet", "tries": 176, "path": "The lowest found. A lower one may exist.", "stages": [{"saddle_between": "the reactants' complex and an intermediate that of the reacting bonds has only the old Pt–C and the new Pt–P, by descents on the potential, whose saddle is like this one", "imaginary_mode_cm-1": "228i", "enthalpy_over_the_free_reactants_at_298_K_kJ_mol": {"ωB97M-V": 89.5, "PW6B95-D3(BJ)": 91.6, "PBE0-D3(BJ)": 76.7, "r²SCAN-D4": 77.9, "range": "14.9 kJ/mol, 18% of their mean size", "signs": "agree"}, "of_which_zero_point_kJ_mol": 7.4, "entropy_at_298_K_J_mol_K": -167.9, "parting": ["Pt–C 2.15 Å, order 0.85", "H–P 1.71 Å, order 0.50"], "forming": ["Pt–P 2.49 Å, order 0.55", "H–C 2.55 Å, order 0.00"], "other_bonds_between_the_two": ["Pt–H 1.68 Å, order 0.45"], "charge_on_the_first_reactants_atoms_e": 0.07, "structure_Å": "Pt 0.00 0.00 0.00; C -0.83 0.49 -1.92; H -1.08 1.57 -1.96; H -0.13 0.28 -2.74; H -1.76 -0.07 -2.14; C 1.79 0.35 -0.97; H 1.76 1.30 -1.51; H 2.00 -0.45 -1.69; H 2.61 0.38 -0.23; C 0.67 0.91 1.87; H 1.75 0.74 1.96; C 0.26 1.91 0.95; H 1.06 2.44 0.43; C -1.04 2.68 1.01; H -1.18 3.16 0.02; H -0.97 3.50 1.74; C -2.26 1.80 1.31; H -2.43 1.72 2.39; H -3.17 2.29 0.90; C -2.17 0.41 0.72; H -2.76 0.21 -0.17; C -1.68 -0.69 1.41; H -1.96 -1.68 1.03; C -1.12 -0.67 2.82; H -0.58 -1.61 2.97; H -1.95 -0.67 3.54; C -0.15 0.50 3.09; H 0.53 0.20 3.90; H -0.69 1.37 3.48; P 1.01 -2.21 0.56; H 1.60 -2.72 -0.62; H -0.01 -3.20 0.58; H -0.02 -1.55 -0.64"}, {"imaginary_mode_cm-1": "884i", "enthalpy_over_the_free_reactants_at_298_K_kJ_mol": {"ωB97M-V": 101.1, "PW6B95-D3(BJ)": 106.2, "PBE0-D3(BJ)": 90.6, "r²SCAN-D4": 93.1, "range": "15.6 kJ/mol, 16% of their mean size", "signs": "agree"}, "of_which_zero_point_kJ_mol": 8.7, "entropy_at_298_K_J_mol_K": -161.6, "parting": ["Pt–C 2.25 Å, order 0.54", "H–P 2.89 Å, order 0.00"], "forming": ["Pt–P 2.43 Å, order 0.81", "H–C 1.55 Å, order 0.39"], "other_bonds_between_the_two": ["Pt–H 1.60 Å, order 0.58"], "charge_on_the_first_reactants_atoms_e": 0.23, "structure_Å": "Pt 0.00 0.00 0.00; C 2.00 -0.27 -0.50; H 2.51 -0.89 0.25; H 2.09 -0.76 -1.47; H 2.49 0.71 -0.55; C -0.03 1.34 -1.81; H 0.71 1.09 -2.57; H 0.28 2.27 -1.30; H -1.00 1.52 -2.29; C -2.06 -0.39 0.91; H -2.54 -1.13 0.26; C -2.03 0.92 0.48; H -2.47 1.13 -0.50; C -1.89 2.12 1.41; H -2.52 2.94 1.03; H -2.30 1.86 2.39; C -0.44 2.63 1.54; H -0.23 3.32 0.71; H -0.32 3.22 2.47; C 0.59 1.52 1.48; H 1.60 1.86 1.22; C 0.49 0.26 2.11; H 1.43 -0.27 2.28; C -0.66 -0.13 3.04; H -1.00 0.76 3.58; H -0.26 -0.80 3.82; C -1.83 -0.84 2.34; H -2.76 -0.71 2.92; H -1.63 -1.92 2.32; P 0.11 -2.42 0.17; H -0.36 -0.16 -1.55; H 0.79 -2.74 -1.03; H -1.15 -2.83 -0.37"}], "lowest_complexes_found": [{"what": "an intermediate that of the reacting bonds has only the old Pt–C and the new Pt–P", "enthalpy_over_the_free_reactants_at_298_K_kJ_mol": {"ωB97M-V": 45.9, "PW6B95-D3(BJ)": 51.4, "PBE0-D3(BJ)": 44.2, "r²SCAN-D4": 43.7, "range": "7.7 kJ/mol, 17% of their mean size", "signs": "agree"}, "entropy_at_298_K_J_mol_K": -168.2, "parting": ["Pt–C 2.15 Å, order 0.81", "H–P 2.66 Å, order 0.05"], "forming": ["Pt–P 2.43 Å, order 0.82", "H–C 2.45 Å, order 0.04"], "other_bonds_between_the_two": ["Pt–H 1.55 Å, order 0.84", "C–P 4.48 Å, order 0.13"], "charge_on_the_first_reactants_atoms_e": 0.24}]}], "rates": {"°C": [100, 200, 300, 400], "log10_rate_constant_cm3_per_molecule_and_s": {"ωB97M-V": [-28.8, -25.8, -23.8, -22.3], "PW6B95-D3(BJ)": [-29.5, -26.3, -24.2, -22.7], "PBE0-D3(BJ)": [-27.3, -24.6, -22.8, -21.5], "r²SCAN-D4": [-27.7, -24.9, -23.0, -21.6], "range": [2.2, 1.7, 1.4, 1.2]}, "ωB97M-V_log10_chance_per_collision": [-19.4, -16.4, -14.5, -13.0], "ωB97M-V_limited_at_300_°C_by": "a saddle", "ωB97M-V_tunnelling_factor_at_the_highest_saddle": [1.7, 1.4, 1.2, 1.2]}, "run_times": ["search over shapes, conformers and spins, with the learned potential OrbMol-v2, 2 runs (28 to 29 atoms): 180 to 229 s each on 16 vCPUs (AMD EPYC).", "ωB97X-D3(BJ) relaxations and vibrations, and single points in four functionals, in PySCF, 2 runs (28 to 29 atoms): 2,460 to 3,644 s each on 8 vCPUs (AMD EPYC).", "search over shapes, conformers and spins, with the learned potential OrbMol-v2, 2 runs (4 to 5 atoms): 9 to 14 s each on 4 vCPUs (Intel Xeon).", "ωB97X-D3(BJ) relaxations and vibrations, and single points in four functionals, in PySCF, 2 runs (4 to 5 atoms): 15 to 21 s each on 4 vCPUs (AMD EPYC).", "search for a reaction's path, with the learned potential OrbMol-v2, 2 runs (33 atoms): 1,804 to 3,858 s each on 16 vCPUs (AMD EPYC, Intel Xeon).", "ωB97X-D3(BJ) saddle search and vibrations, and single points in four functionals, in PySCF, 2 runs (33 atoms): 3,311 to 3,420 s each on 16 vCPUs (AMD EPYC).", "ωB97X-D3(BJ) relaxation of a complex, its vibrations, and single points in four functionals, in PySCF (33 atoms): 4,786 s on 16 vCPUs (Intel Xeon)."]}